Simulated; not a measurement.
{"formula": "CaPd2Ga3", "space_group": "P6/mmm", "property": "plasma frequency and Fermi velocity", "method": {"name": "r²SCAN", "program": "The DFT code and BoltzTraP2 26.3.1", "known_error": "In our tests on 28 metals, its plasma frequencies missed the measured ones by 13% in the median and were mostly too high, most of all in the magnets Fe and FeSn, at 1.7 and 2.6 times the measured."}, "notes": ["BoltzTraP2 interpolated the bands from 2480 irreducible k-points. The sums over the Fermi surface are at 300 K, without spin–orbit coupling. The plasma frequency is Drude's, unscreened. All electrons are taken to have one mean free path λ, which isn't calculated. Correlations that make electrons heavier are left out."], "caution": "The crystal's structure or ground state is in some doubt; see the notes after the results.", "structure": {"cell": {"a": 9.341, "c": 4.247}, "sites": [["Ca", "1a", 0, 0, 0], ["Ca", "2d", "1/3", "2/3", 0.5], ["Pd", "6l", 0.1839, 0.3678, 0], ["Ga", "3f", 0.5, 0, 0], ["Ga", "6k", 0.3006, 0, 0.5]], "relaxed_in": "r²SCAN", "starting_structure": "a guess, made by putting other elements into another crystal's structure, and relaxing or resizing it with learned potentials"}, "values": {"plasma_frequency_eV": 4.27, "rms_fermi_velocity_1e5_m_per_s": 5.97, "resistivity_times_mean_free_path_1e-16_ohm_m2": 17.9, "lowest_plasma_frequency_eV": 3.66, "highest_plasma_frequency_eV": 5.29, "resistivity_times_mean_free_path_along_best_axis_1e-16_ohm_m2": 13.0, "resistivity_times_mean_free_path_along_worst_axis_1e-16_ohm_m2": 22.0}, "ground_state": {"method": "r²SCAN", "program": "dft", "energy_above_hull_meV_per_atom": 16, "magnetic_order": "none"}, "notes_on_the_results": {"notes": ["The plasma frequency is 3.66 eV in the ab plane and 5.29 along c, with a root mean square of 4.27. On their own k-mesh, these sums have 0.35 states per eV and atom at the Fermi level.", "The resistivity times λ is 22.0 × 10⁻¹⁶ Ω m² in the ab plane and 13.0 along c, with a harmonic mean of 17.9.", "The remaining notes are on the crystal's structure and ground state.", "Learned potentials relaxed some other structures of this formula and put them higher, and DFT didn't calculate them, so one may still be lower."]}, "run_times": {"this_property": ["r²SCAN single point with band energies, 14 runs (18 atoms, 225 k-points): from 21 s (bands at 30 k-points) to 1.8 min (bands at 827 k-points) on 16 vCPUs (Intel Xeon), summing to 13 min.", "BoltzTraP2, band interpolation and Boltzmann transport, 6 runs (18 atoms): from 5 s (9 bands, 30 irreducible k-points) to 72 s (10 bands, 2,480 irreducible k-points) on 4 vCPUs (AMD EPYC), summing to 2.0 min.", "Together these used 3.7 vCPU-hours."]}}